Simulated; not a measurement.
{"subject": "The ideal tensile strength of the Σ9 (114)[1-10] symmetric tilt boundary of Cu (fcc)", "series": ["Tensile strength of grain boundaries in Cu (fcc): symmetric tilt about [1-10]", "Tensile strength of grain boundaries in Cu (fcc): the misorientation of the (114) twin, on other planes through [1-10]", "Tensile strength of the Σ9 (114)[1-10] symmetric tilt boundary in fcc crystals"], "method": "Plane-wave PAW DFT in VASP 6.6.1 (our patched build, which its runs name), at 0 K, without vibrations or spin–orbit coupling. A periodic bicrystal is stretched along its boundaries' normal, with its width held at the bulk's and no shear strain, and its atoms are relaxed at each step. The strength is the highest normal stress on that path. r²SCAN, PBEsol and RPBE each have a path of their own, on their own lattice and with their own random shaking. The cell is too small for a crack or a dislocation to start locally, so this is an ideal strength, far above a real one. The cell has 54 sites, is 2.5 Å across at its narrowest, and has two equivalent boundaries about 12 Å apart. Their starting form was proposed by a search on potentials, relaxed by DFT in our DFT code, and scaled to VASP's lattice. Strains count from that clean cell's height. The steps are of 3% strain, until the stress has fallen by a fifth, or for three steps after its highest. A bicrystal goes on past such a fall while it has slid more than it has opened, and for up to six steps after its highest while its stress is rising again. Two more, of 1.5% and 0.75%, then start from the highest point so far, and from any earlier peak that it fell a fifth from. Each step's start is shaken by 0.02 Å, and relaxed without symmetry, by an optimiser of ours, to 0.008 eV/Å, or until its stress is 30% under the highest. So a stress that is marked as not fully relaxed shows only where we stopped, and might have fallen to nothing. No test for saddles follows, and the highest point usually lies slightly past an instability. The perfect crystal is stretched along the same direction, but unshaken and in its smallest cell, so no slip or longer wave can lower its strength. The datasets are Cu, the cutoff is 450 eV, and the Gaussian smearing is 0.15 eV. The bicrystal's mesh is 11×3×1. Stresses are corrected for the basis's own (Pulay) stress, which was found from the bulk's energies, and is +0.9 GPa in r²SCAN. The k-points that are listed for the lattice's runs are counted before the crystal's symmetry reduced them. The paths have no spin.", "known_errors": "In our tests, other shaking and a finer k-mesh changed 15 strengths of six boundaries by a median 2%, but one by over 10% (Cu with Bi), and moved Cu's stresses before the peak by up to 9% of its strength, and Al's by about 5%. Merely rerunning an Ir boundary that rearranges changed its strength by up to 12%. Doubling the cell's narrow side lowered the strength of Mo's Σ5 (310) by 11%, and made the Σ3 (111) of Mo and W give way sooner too, but didn't change that of NiAl's Σ5 (310). A second code, our DFT code, with the unstretched cell's height and shear relaxed, gave seven r²SCAN strengths from 5% lower to 0.5% higher. ", "lab_check": "Ideal strengths of grain boundaries have no lab check, as real ones fail from flaws at far lower stresses.", "doubts": ["Some of these results are doubtful; see the notes after them."], "the_perfect_crystal": {"strain_percent_and_stress_GPa": {"r²SCAN": [[0.0, 0.0], [3.0, 5.8], [6.0, 10.4], [9.0, 14.2], [12.0, 17.2], [15.0, 19.6], [18.0, 21.4], [21.0, 22.7], [24.0, 23.4], [27.0, 23.8], [30.0, 23.9], [30.75, 23.9], [31.5, 23.9], [33.0, 23.9], [36.0, 23.8], [39.0, 23.6]], "PBEsol": [[0.0, 0.1], [3.0, 6.0], [6.0, 10.8], [9.0, 14.7], [12.0, 17.8], [15.0, 20.2], [18.0, 22.1], [21.0, 23.4], [24.0, 24.3], [27.0, 24.7], [30.0, 24.9], [33.0, 24.9], [33.75, 24.9], [34.5, 24.9], [36.0, 24.9], [39.0, 24.7], [42.0, 24.5]], "RPBE": [[0.0, 0.0], [3.0, 4.4], [6.0, 7.9], [9.0, 10.8], [12.0, 13.1], [15.0, 14.9], [18.0, 16.3], [21.0, 17.2], [24.0, 17.8], [27.0, 18.1], [30.0, 18.1], [31.5, 18.1], [32.25, 18.1], [33.0, 18.1], [36.0, 18.1], [39.0, 17.9]]}, "strength_GPa": {"r²SCAN": 23.9, "PBEsol": 24.9, "RPBE": 18.1}, "r²SCAN_at_the_highest_stress": {"mean_sideways_stress_GPa": 16.2, "shear_stress_on_the_plane_GPa": 0.8}}, "the_boundary": {"strain_percent_and_stress_GPa": {"r²SCAN": [[0.0, 0.7], [3.0, 5.9], [6.0, 9.7], [9.0, 12.3], [12.0, 14.5], [15.0, 15.6], [15.75, 10.7, "not fully relaxed"], [16.5, 11.0, "not fully relaxed"], [18.0, 10.8, "not fully relaxed"]], "PBEsol": [[0.0, 0.7], [3.0, 6.1], [6.0, 10.1], [9.0, 12.7], [12.0, 15.8], [15.0, 18.2], [16.5, 19.1], [17.25, 19.5], [18.0, 11.9, "not fully relaxed"]], "RPBE": [[0.0, 0.5], [3.0, 4.4], [6.0, 7.3], [9.0, 9.2], [12.0, 11.5], [15.0, 13.2], [16.5, 13.8], [17.25, 9.4, "not fully relaxed"], [18.0, 9.4, "not fully relaxed"]]}, "last_stress_before_it_first_gave_way_GPa": {"PBEsol": 10.1, "RPBE": 7.3}, "strength_GPa": {"r²SCAN": 15.6, "PBEsol": 19.5, "RPBE": 13.8}, "r²SCAN_at_the_highest_stress": {"mean_sideways_stress_GPa": 10.8, "shear_stress_on_the_plane_GPa": 0.5}, "r²SCAN_structures": {"most_stretched_bond": {"atoms": "Cu–Cu", "length_A": {"at_0_percent": 2.62, "at_the_highest_stress": 3.99}, "its_nearer_atom_from_a_boundary_A": 0.0}, "roomiest_hole": {"at_0_percent": {"radius_to_the_nearest_nucleus_A": 1.8, "that_atom's_first_distance_from_a_boundary_A": 1}, "at_the_highest_stress": {"radius_to_the_nearest_nucleus_A": 2.1, "that_atom's_first_distance_from_a_boundary_A": 1}, "at_18_percent_not_fully_relaxed": {"radius_to_the_nearest_nucleus_A": 2.9, "that_atom's_first_distance_from_a_boundary_A": 1}}, "largest_sideways_slip_between_neighbours_A": {"at_the_highest_stress": 1.0, "at_18_percent_not_fully_relaxed": 1.9}}}, "result": {"strength_GPa": {"r²SCAN": 15.6, "PBEsol": 19.5, "RPBE": 13.8}, "change_from_the_perfect_crystal_percent": {"r²SCAN": -34.9, "PBEsol": -21.9, "RPBE": -23.8}, "agreement": "The methods span 29% of the highest strength. In r²SCAN, PBEsol and RPBE it's weaker than the perfect crystal. In r²SCAN, PBEsol and RPBE a boundary rearranged before its highest stress, so that comparison is less sure."}, "structure": {"about": "The bicrystal at its highest stress, relaxed in r²SCAN, in Cartesian Å. Its boundaries began near 0.5 and 0.0 of its height.", "cell": [[2.533, 0.0, 0.0], [0.0, 10.748, 0.0], [0.0, 0.0, 26.494]], "atoms": ["Cu 0.64 7.74 -0.19", "Cu 0.64 5.13 0.76", "Cu 0.63 0.33 1.46", "Cu 1.90 7.00 2.02", "Cu 1.90 9.38 2.96", "Cu 0.62 2.89 2.36", "Cu 0.63 5.19 3.41", "Cu 1.89 1.03 3.72", "Cu 0.63 7.56 4.30", "Cu 1.90 3.35 4.73", "Cu 0.63 9.94 5.21", "Cu 1.90 5.71 5.71", "Cu 0.63 1.54 6.12", "Cu 1.90 8.08 6.61", "Cu 0.63 3.88 7.09", "Cu 1.90 10.45 7.51", "Cu 0.63 6.23 8.00", "Cu 1.90 2.06 8.48", "Cu 0.63 8.61 8.92", "Cu 1.89 4.40 9.49", "Cu 0.63 0.22 9.82", "Cu 0.63 2.54 10.82", "Cu 1.90 6.79 10.25", "Cu 1.90 9.16 11.21", "Cu 0.63 5.10 11.75", "Cu 0.64 0.27 12.49", "Cu 0.64 8.38 13.43", "Cu 1.90 2.00 13.93", "Cu 1.90 5.95 13.98", "Cu 1.91 10.32 14.73", "Cu 0.64 3.90 15.23", "Cu 0.64 1.44 16.15", "Cu 1.91 7.95 15.70", "Cu 1.91 5.62 16.67", "Cu 0.64 9.80 17.06", "Cu 1.91 3.24 17.56", "Cu 0.64 7.43 18.02", "Cu 1.91 0.87 18.46", "Cu 0.64 5.05 18.97", "Cu 1.91 9.24 19.40", "Cu 0.64 2.68 19.88", "Cu 1.91 6.86 20.35", "Cu 0.64 0.31 20.79", "Cu 1.91 4.49 21.30", "Cu 0.64 8.68 21.73", "Cu 1.91 2.12 22.21", "Cu 0.64 6.30 22.69", "Cu 1.91 10.49 23.08", "Cu 1.91 8.16 24.04", "Cu 0.64 3.91 23.62", "Cu 0.64 1.47 24.54", "Cu 1.91 5.79 25.01", "Cu 1.90 10.16 25.76", "Cu 1.91 3.35 25.87"]}, "notes_on_the_results": {"doubts": ["Of its clean, unstrained form in our DFT code: few or none of the search's random starts led straight to this form, so a lower one may well exist.", "Of its clean, unstrained form in our DFT code: the grains are distorted even in their middles (an atom's neighbours lie up to 0.14 Å from their places), so the two boundaries interact.", "In r²SCAN, the boundary left its starting form before its highest stress, as neighbours slid by over 1 Å, so that is a rearranged structure's.", "In PBEsol and RPBE, the boundary gave way in part before its highest stress, so that is a rearranged structure's, and may depend much on the steps and the shaking."]}, "run_times": ["r²SCAN stresses of the perfect crystal, for its lattice, in VASP (1 atoms): 138 s on 16 vCPUs (AMD EPYC).", "PBEsol stresses of the perfect crystal, for its lattice, in VASP (1 atoms): 50 s on 16 vCPUs (AMD EPYC).", "RPBE stresses of the perfect crystal, for its lattice, in VASP (1 atoms): 86 s on 16 vCPUs (AMD EPYC).", "r²SCAN relaxation in VASP, 9 runs (54 atoms): 2,143 to 10,317 s each on 32 vCPUs (AMD EPYC).", "PBEsol relaxation in VASP, 9 runs (54 atoms): 804 to 6,606 s each on 32 vCPUs (AMD EPYC).", "RPBE relaxation in VASP, 9 runs (54 atoms): 1,304 to 8,751 s each on 32 vCPUs (AMD EPYC).", "r²SCAN relaxation in VASP, 16 runs (1 atoms): 99 to 286 s each on 16 vCPUs (AMD EPYC).", "PBEsol relaxation in VASP, 17 runs (1 atoms): 36 to 68 s each on 16 vCPUs (AMD EPYC).", "RPBE relaxation in VASP, 16 runs (1 atoms): 36 to 89 s each on 16 vCPUs (AMD EPYC, Intel Xeon)."]}